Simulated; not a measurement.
{"material": "R-3c Ti₂O₃(0001) on P-3m1 Pr₂O₂S(0001)", "family": "metals on semiconductors and insulators", "design": {"substrate": "Pr2O2S", "film": "Ti2O3", "fit": 1}, "method": "One abrupt interface between two stoichiometric slabs in vacuum, at 0 K, with the film strained to the substrate. Indices are on the axes of each space group's standard setting. Each crystal was relaxed beforehand in r²SCAN+rVV10 in VASP. The learned potential PET-MAD ranked its faces and endings, and with D3 chose the arrangement, and but for magnetic metals and some other magnets set the film's thinning and inner displacements and each slab's far face, which DFT holds as they are. r²SCAN+rVV10 in our DFT code (PAW, 480 eV, dipole correction) relaxed up to 6 Å on each side of the interface, and the same atoms of each slab alone, for up to three pairs of endings. The values are those of the pair with the highest work of separation less the cost of its two cuts, which is the potential's less what the bare slabs gain in DFT. Band edges are those of the unstrained bulk crystals in HSE06, plus any spin–orbit shift from r²SCAN in VASP, lined up by the atoms' potentials in each slab's middle, and followed to the interface along any field there.", "check_against_measurements": {"summary": "The barriers were compared with published measurements on 249 pairs, whatever face was measured and with a pair's two barriers related by its measured gap, and were 0.45 eV off for electrons and 0.53 for holes (root mean square), with the largest misses on wide gaps. Their differences between two substrates under one metal beat predicting none, though for electrons only narrowly without the gaps of over 5 eV, but those between two metals on one substrate didn't: they were 0.44 eV off against 0.38, though 70% of those measured at 0.2 eV or more had the right sign. The works were compared with those of 62 pairs, mostly from liquid drops on ceramics or glass and then raised by 28% (the median by which the solid metals' calculated surface energies exceed their liquids' measured surface tensions), and were 0.76 J/m² too high on average, most of all on nitrides, SiC and diamond, and their differences were worse than predicting none (1.04 against 0.54 J/m²). The dipole is unchecked. Where two metals' barriers were calculated to differ by 0.65 eV or more, the measured difference was typically a third of that, so a ranking of metals is the calculation's, and may not hold in real contacts. The 25 electron barriers that were calculated at 0.6 eV or less, with 1.5 eV or more for holes, were 0.5 eV too low on average. About a fifth of the library was added after this comparison: most of its magnets, ordered alloys and semimetals, every crystal of over 24 atoms, and those with Pr, Nd or a noble gas. Eleven electron barriers with those metals, seven of them Cr's, were then 0.77 eV off, or 0.43 without Cr on BN, which was 2.2 eV too low. Three more were stopped unfinished.", "properties": {"electron barrier": {"bar": "missed, with an error in a change of substrate of 0.63 eV, against a bar of 0.40 and 1.31 for predicting no change", "least_change_taken_as_resolved": "0.65 eV"}, "hole barrier": {"bar": "missed, with an error in a change of substrate of 0.80 eV, against a bar of 0.40 and 1.71 for predicting no change", "least_change_taken_as_resolved": "0.8 eV"}}, "failed": {"a barrier's change between two metals on one substrate": "an error of 0.44 eV, against a bar of 0.40 and 0.38 for predicting no change", "work of separation": "an error in a change of 1.04 J/m², against a bar of 0.45 and 0.54 for predicting no change"}}, "known_limit": "Against measurements of liquid metals on crystals with a gap, this method's works of separation did worse than predicting no change. They are those of ideal, clean faces, and can be many times the measured ones, above all on diamond, SiC and nitrides.", "warnings": ["The 4f electrons of Pr are held in the core, as for a trivalent atom, by pslibrary's PAW files with an added f projector that was set by agreement with VASP.", "In real Pr₂O₂S, 4f levels can lie inside this gap, which may then be narrower by over 1 eV, with a higher valence edge, and neither code has them.", "Nothing tests how far the two crystals would react in time, or whether this interface could be grown. Other faces, endings or oxygen contents can give very different values."], "caution": "Some of these results are doubtful; see the notes after them.", "substrate": {"formula": "Pr2O2S", "space_group": "P-3m1", "lattice_lengths_A": [3.997, 3.997, 6.865], "face": "(0001)", "cells_in_the_ending": 1, "outer_planes_before_relaxing": "O, Pr at 0.6 Å, S at 2.5 Å", "on_the_relaxed_bare_face": "each element's outermost atom lies at a depth of 0.0 Å for O, 0.6 Å for Pr and 2.5 Å for S", "hse06_gap_eV": 3.88, "r2scan_rvv10_gap_without_spin_orbit_coupling_eV": 3.16, "spin_orbit_coupling_included": true, "bare_ionisation_energy_eV": 5.63, "bare_electron_affinity_eV": 1.76}, "film": {"formula": "Ti2O3", "space_group": "R-3c", "lattice_lengths_A": [5.09, 5.09, 13.769], "face": "(0001)", "cells_in_the_ending": 1, "outer_planes_before_relaxing": "Ti, O₃ at 1.0 Å, Ti at 2.0 Å, Ti at 2.3 Å", "on_the_relaxed_bare_face": "each element's outermost atom lies at a depth of 0.0 Å for O and 0.7 Å for Ti", "note": "The lattice lengths are the unstrained crystal's, and the bare levels the strained film's.", "bare_work_function_eV": 4.68}, "fit": "4 cells of Ti₂O₃(0001) on 7 of Pr₂O₂S(0001), with [11-20] along [5-4-10], in 96.8 Å² and 225 atoms; the film is strained by +3.9% and +3.9% in the plane and −4.4% along its normal", "values": {"electron_barrier_eV": 0.85, "hole_barrier_eV": 3.02, "work_of_separation_J_per_m2": 1.11, "shortest_distance_across_A": 1.87, "interface_dipole_eV": 2.07}, "standard_errors": {}, "definitions": {"electron_barrier_eV": "The substrate's conduction edge less the Fermi level.", "hole_barrier_eV": "The Fermi level less the substrate's valence edge.", "work_of_separation_J_per_m2": "The energy to part the interface into two relaxed slabs, with the film still strained.", "shortest_distance_across_A": "The shortest distance between an atom of the substrate and one of the film.", "interface_dipole_eV": "How far joining raises the film's levels against the substrate's, from where a common vacuum level puts them."}, "search": ["the learned potential PET-MAD, with D3's dispersion, relaxed 32 placings, and has a work of separation of 1.07 J/m² for this one", "Pr₂O₂S ends, before relaxing and in one cell of its face, in O, Pr at 0.6 Å, S at 2.5 Å", "Ti₂O₃ ends, before relaxing and in one cell of its face, in Ti, O₃ at 1.0 Å, Ti at 2.0 Å, Ti at 2.3 Å", "the potential has no spin, and was given La in place of Pr"], "other_endings": [], "bonding": "shortest distance across 1.87 Å (Ti–O, the film's atom first); contacts within 1.17 times their covalent radii and 0.7 Å of both atoms' shortest: Ti–O 4.1 per nm² at 1.87–1.91 Å, O–Pr 11.4 per nm² at 2.57–3.13 Å", "structure": {"cell_A": [[-1.998, 10.384, 0.0], [-7.994, -6.923, 0.0], [0.0, 0.0, 46.08]], "symbols": "O Pr S Pr O O Pr S Pr O O Pr S Pr O O Pr S Pr O O Pr S Pr O O Pr S Pr O O Pr S Pr O O Pr S Pr O O Pr S Pr O O Pr S Pr O O Pr S Pr O O Pr S Pr O O Pr S Pr O O Pr S Pr O O Pr S Pr O O Pr S Pr O O Pr S Pr O O Pr S Pr O O Pr S Pr O O Pr S Pr O O Pr S Pr O Ti O O O Ti Ti O O O Ti Ti O O O Ti Ti O O O Ti Ti O O O Ti Ti O O O Ti Ti O O O Ti Ti O O O Ti Ti O O O Ti Ti O O O Ti Ti O O O Ti Ti O O O Ti Ti O O O Ti Ti O O O Ti Ti O O O Ti Ti O O O Ti Ti O O O Ti Ti O O O Ti Ti O O O Ti Ti O O O Ti Ti O O O Ti Ti O O O Ti Ti O O O Ti Ti O O O Ti", "substrate_atoms": 105, "positions_from_the_learned_potential_A": [[-6.0, -1.16, 6.99], [-4.0, -2.31, 7.57], [-6.0, -3.46, 9.56], [-6.0, -1.16, 11.52], [-4.0, -2.31, 12.18], [-6.0, -1.15, 13.95], [-4.0, -2.31, 14.57], [-6.0, -3.46, 16.49], [-6.0, -1.15, 18.42], [-4.0, -2.31, 19.04], [-6.0, -1.15, 20.81], [-4.01, -2.32, 21.4], [-5.97, -3.58, 23.39], [-5.98, -1.33, 25.14], [-3.96, -2.3, 25.63], [-8.0, 2.3, 6.99], [-6.0, 1.15, 7.57], [-8.0, 0.0, 9.56], [-8.0, 2.31, 11.52], [-6.0, 1.15, 12.18], [-7.99, 2.31, 13.95], [-6.0, 1.15, 14.57], [-7.99, 0.0, 16.49], [-7.99, 2.31, 18.42], [-6.0, 1.15, 19.04], [-7.99, 2.31, 20.81], [-6.02, 1.17, 21.43], [-8.05, 0.12, 23.51], [-8.03, 2.47, 25.58], [-6.17, 0.9, 26.09], [-4.0, 2.3, 6.99], [-2.0, 1.15, 7.57], [-4.0, 0.0, 9.56], [-4.0, 2.31, 11.52], [-2.0, 1.15, 12.18], [-4.0, 2.31, 13.95], [-2.0, 1.15, 14.57], [-4.0, 0.0, 16.49], [-4.0, 2.31, 18.42], [-2.0, 1.15, 19.04], [-4.0, 2.31, 20.81], [-1.99, 1.18, 21.44], [-4.12, 0.09, 23.3], [-4.0, 2.18, 25.51], [-2.18, 0.98, 25.73], [-6.0, 5.77, 6.99], [-4.0, 4.61, 7.57], [-6.0, 3.46, 9.56], [-6.0, 5.77, 11.52], [-4.0, 4.62, 12.18], [-6.0, 5.77, 13.95], [-4.0, 4.62, 14.57], [-6.0, 3.46, 16.49], [-6.0, 5.77, 18.42], [-4.0, 4.62, 19.04], [-6.0, 5.77, 20.81], [-3.98, 4.59, 21.45], [-5.99, 3.46, 23.63], [-5.96, 5.93, 25.31], [-2.49, 3.76, 26.43], [-8.0, -4.62, 6.99], [-8.0, 4.61, 7.57], [-0.0, 0.0, 9.56], [-8.0, -4.62, 11.52], [-7.99, 4.62, 12.18], [-7.99, -4.62, 13.95], [-7.99, 4.62, 14.57], [0.0, 0.0, 16.49], [-7.99, -4.62, 18.42], [-7.99, 4.62, 19.04], [-7.99, -4.62, 20.81], [-7.99, 4.61, 21.44], [-9.88, 3.54, 23.47], [-8.27, -4.56, 25.68], [-7.92, 4.86, 26.17], [-2.0, 5.77, 6.99], [-8.0, -2.31, 7.57], [-2.0, 3.46, 9.56], [-2.0, 5.77, 11.52], [-7.99, -2.31, 12.18], [-2.0, 5.77, 13.95], [-7.99, -2.31, 14.57], [-2.0, 3.46, 16.49], [-2.0, 5.77, 18.42], [-7.99, -2.31, 19.04], [-2.0, 5.77, 20.81], [-8.01, -2.31, 21.46], [-2.03, 3.48, 23.44], [-1.74, 5.83, 25.63], [-7.89, -2.3, 25.74], [-2.0, -1.16, 6.99], [-2.0, 8.07, 7.57], [-4.0, 6.92, 9.56], [-2.0, -1.16, 11.52], [-2.0, 8.08, 12.18], [-2.0, -1.15, 13.95], [-2.0, 8.08, 14.57], [-4.0, 6.92, 16.49], [-2.0, -1.15, 18.42], [-2.0, 8.08, 19.04], [-2.0, -1.15, 20.81], [-1.99, 8.08, 21.44], [-3.88, 6.77, 23.46], [-2.13, -1.1, 24.9], [-2.16, 8.4, 26.04], [-4.27, -2.06, 38.38], [-7.55, -0.86, 39.09], [-4.66, -0.31, 39.09], [-6.58, 1.92, 39.09], [-4.26, 6.02, 38.26], [-6.27, 0.25, 38.17], [-5.94, -1.54, 37.03], [-5.88, 6.62, 37.03], [-2.97, -0.87, 37.03], [-4.26, -2.06, 35.87], [-4.27, 6.02, 35.69], [-5.52, -3.14, 34.68], [-4.7, 7.79, 34.68], [-4.58, -0.43, 34.68], [-6.26, 0.25, 33.76], [-4.27, -2.06, 33.42], [-5.01, 1.33, 32.49], [-7.83, 0.79, 32.49], [-5.95, -1.37, 32.49], [-4.27, 6.03, 31.54], [-6.24, 0.2, 31.23], [-4.53, -0.31, 30.2], [-5.7, -3.1, 30.21], [-4.66, 7.65, 30.29], [-4.22, -2.18, 29.1], [-4.54, 6.01, 29.04], [-2.77, -1.06, 28.13], [-5.9, -1.35, 27.93], [-6.26, 6.36, 27.99], [-6.24, 0.46, 27.87], [-5.27, 3.13, 38.38], [-8.55, 4.33, 39.09], [-5.66, 4.88, 39.09], [-5.58, -3.28, 39.09], [-3.27, 0.82, 38.26], [-7.27, 5.44, 38.17], [-6.94, 3.65, 37.03], [-4.88, 1.42, 37.03], [-3.97, 4.32, 37.03], [-5.26, 3.13, 35.87], [-3.27, 0.82, 35.69], [-6.51, 2.05, 34.68], [-3.7, 2.59, 34.68], [-5.58, 4.76, 34.68], [-7.26, 5.44, 33.76], [-5.26, 3.13, 33.42], [-6.01, 6.52, 32.49], [-6.83, -4.4, 32.49], [-6.95, 3.82, 32.49], [-3.28, 0.8, 31.54], [-7.26, 5.51, 31.23], [-5.56, 4.8, 30.33], [-6.71, 1.9, 30.18], [-3.58, 2.54, 30.2], [-5.33, 3.09, 29.33], [-3.16, 0.66, 29.05], [-4.34, 4.21, 28.07], [-6.93, 3.27, 28.0], [-4.7, 1.53, 28.12], [-7.64, 5.07, 28.03], [-0.27, 1.4, 38.38], [-3.56, 2.6, 39.09], [-0.67, 3.15, 39.09], [-2.58, 5.38, 39.09], [-8.26, 2.56, 38.26], [-2.27, 3.71, 38.17], [-1.94, 1.92, 37.03], [-9.87, 3.15, 37.03], [-6.97, -4.33, 37.03], [-8.26, -5.52, 35.87], [-8.26, 2.56, 35.69], [-1.52, 0.32, 34.68], [-8.7, 4.33, 34.68], [-8.58, -3.9, 34.68], [-2.27, 3.71, 33.76], [-8.26, -5.52, 33.42], [-1.02, 4.79, 32.49], [-3.83, 4.25, 32.49], [-1.96, 2.09, 32.49], [-8.28, 2.54, 31.58], [-2.27, 3.7, 31.29], [-8.52, -3.71, 30.28], [-1.62, 0.33, 30.35], [-8.43, 4.34, 30.02], [-0.33, 1.42, 29.35], [-8.48, 2.4, 29.09], [-7.23, -4.27, 28.07], [-1.85, 2.01, 28.26], [-9.89, 3.42, 28.04], [-2.48, 3.78, 28.29], [-1.27, 6.6, 38.38], [-4.56, 7.79, 39.09], [-1.66, 8.34, 39.09], [-1.58, 0.18, 39.09], [-7.26, -2.64, 38.26], [-3.27, 8.9, 38.17], [-2.94, 7.11, 37.03], [-8.87, -2.04, 37.03], [-7.97, 0.86, 37.03], [-9.26, -0.33, 35.87], [-7.26, -2.64, 35.69], [-2.52, 5.51, 34.68], [-7.7, -0.87, 34.68], [-9.57, 1.3, 34.68], [-3.26, 8.9, 33.76], [-9.26, -0.33, 33.42], [-2.02, 9.98, 32.49], [-2.83, -0.94, 32.49], [-2.96, 7.28, 32.49], [-7.26, -2.62, 31.52], [-3.29, 8.87, 31.23], [-9.47, 1.29, 30.51], [-2.8, 5.33, 30.14], [-7.62, -0.94, 30.24], [-1.43, 6.72, 29.25], [-7.28, -2.5, 29.01], [-8.09, 0.68, 28.01], [-3.05, 6.86, 28.03], [-1.05, 4.99, 28.21], [-2.94, 8.75, 27.71]], "relaxed_positions_A": [[-6.0, -1.16, 6.99], [-4.0, -2.31, 7.57], [-6.0, -3.46, 9.56], [-6.0, -1.16, 11.52], [-4.0, -2.31, 12.18], [-6.0, -1.15, 13.95], [-4.0, -2.31, 14.57], [-6.0, -3.46, 16.49], [-6.0, -1.15, 18.42], [-4.0, -2.31, 19.04], [-6.0, -1.15, 20.81], [-4.01, -2.32, 21.41], [-5.99, -3.54, 23.32], [-5.97, -1.26, 25.15], [-3.97, -2.28, 25.58], [-8.0, 2.3, 6.99], [-6.0, 1.15, 7.57], [-8.0, 0.0, 9.56], [-8.0, 2.31, 11.52], [-6.0, 1.15, 12.18], [-7.99, 2.31, 13.95], [-6.0, 1.15, 14.57], [-7.99, 0.0, 16.49], [-7.99, 2.31, 18.42], [-6.0, 1.15, 19.04], [-7.99, 2.31, 20.81], [-6.01, 1.16, 21.43], [-8.02, 0.1, 23.42], [-8.02, 2.4, 25.52], [-6.16, 0.94, 26.03], [-4.0, 2.3, 6.99], [-2.0, 1.15, 7.57], [-4.0, 0.0, 9.56], [-4.0, 2.31, 11.52], [-2.0, 1.15, 12.18], [-4.0, 2.31, 13.95], [-2.0, 1.15, 14.57], [-4.0, 0.0, 16.49], [-4.0, 2.31, 18.42], [-2.0, 1.15, 19.04], [-4.0, 2.31, 20.81], [-1.99, 1.18, 21.44], [-4.11, 0.07, 23.25], [-4.01, 2.18, 25.46], [-2.17, 0.97, 25.65], [-6.0, 5.77, 6.99], [-4.0, 4.61, 7.57], [-6.0, 3.46, 9.56], [-6.0, 5.77, 11.52], [-4.0, 4.62, 12.18], [-6.0, 5.77, 13.95], [-4.0, 4.62, 14.57], [-6.0, 3.46, 16.49], [-6.0, 5.77, 18.42], [-4.0, 4.62, 19.04], [-6.0, 5.77, 20.81], [-3.98, 4.59, 21.45], [-5.98, 3.45, 23.54], [-6.04, 5.94, 25.18], [-2.41, 3.7, 26.29], [-8.0, -4.62, 6.99], [-8.0, 4.61, 7.57], [-0.0, 0.0, 9.56], [-8.0, -4.62, 11.52], [-7.99, 4.62, 12.18], [-7.99, -4.62, 13.95], [-7.99, 4.62, 14.57], [0.0, 0.0, 16.49], [-7.99, -4.62, 18.42], [-7.99, 4.62, 19.04], [-7.99, -4.62, 20.81], [-8.0, 4.61, 21.44], [-9.91, 3.52, 23.38], [-8.29, -4.56, 25.59], [-7.95, 4.77, 26.0], [-2.0, 5.77, 6.99], [-8.0, -2.31, 7.57], [-2.0, 3.46, 9.56], [-2.0, 5.77, 11.52], [-7.99, -2.31, 12.18], [-2.0, 5.77, 13.95], [-7.99, -2.31, 14.57], [-2.0, 3.46, 16.49], [-2.0, 5.77, 18.42], [-7.99, -2.31, 19.04], [-2.0, 5.77, 20.81], [-8.02, -2.31, 21.46], [-2.03, 3.48, 23.34], [-1.75, 5.82, 25.55], [-7.86, -2.29, 25.65], [-2.0, -1.16, 6.99], [-2.0, 8.07, 7.57], [-4.0, 6.92, 9.56], [-2.0, -1.16, 11.52], [-2.0, 8.08, 12.18], [-2.0, -1.15, 13.95], [-2.0, 8.08, 14.57], [-4.0, 6.92, 16.49], [-2.0, -1.15, 18.42], [-2.0, 8.08, 19.04], [-2.0, -1.15, 20.81], [-1.99, 8.08, 21.45], [-3.9, 6.77, 23.4], [-2.13, -1.11, 24.87], [-2.16, 8.37, 25.89], [-4.17, -2.07, 38.21], [-7.46, -0.87, 38.92], [-4.57, -0.32, 38.92], [-6.48, 1.9, 38.92], [-4.17, 6.01, 38.09], [-6.17, 0.24, 38.0], [-5.85, -1.55, 36.86], [-5.78, 6.61, 36.86], [-2.88, -0.88, 36.86], [-4.17, -2.07, 35.7], [-4.17, 6.01, 35.52], [-5.42, -3.15, 34.51], [-4.6, 7.78, 34.51], [-4.48, -0.45, 34.51], [-6.17, 0.24, 33.59], [-4.17, -2.07, 33.25], [-4.92, 1.32, 32.32], [-7.73, 0.78, 32.32], [-5.86, -1.38, 32.32], [-4.23, 6.01, 31.33], [-6.13, 0.14, 31.04], [-4.44, -0.3, 30.04], [-5.63, -3.11, 30.03], [-4.43, 7.66, 30.09], [-4.07, -2.31, 28.92], [-4.51, 5.96, 28.86], [-2.72, -1.05, 27.96], [-5.89, -1.3, 27.83], [-6.26, 6.31, 27.79], [-6.22, 0.53, 27.9], [-5.17, 3.12, 38.21], [-8.46, 4.32, 38.92], [-5.57, 4.87, 38.92], [-5.48, -3.29, 38.92], [-3.17, 0.81, 38.09], [-7.17, 5.43, 38.0], [-6.84, 3.64, 36.86], [-4.78, 1.41, 36.86], [-3.88, 4.31, 36.86], [-5.17, 3.12, 35.7], [-3.17, 0.81, 35.52], [-6.42, 2.04, 34.51], [-3.6, 2.58, 34.51], [-5.48, 4.75, 34.51], [-7.17, 5.43, 33.59], [-5.17, 3.12, 33.25], [-5.92, 6.51, 32.32], [-6.73, -4.41, 32.32], [-6.86, 3.81, 32.32], [-3.19, 0.77, 31.37], [-7.11, 5.51, 31.03], [-5.45, 4.71, 30.23], [-6.54, 1.68, 29.81], [-3.44, 2.58, 29.98], [-5.24, 3.12, 29.09], [-3.07, 0.66, 28.88], [-4.29, 4.21, 27.8], [-6.87, 3.2, 27.82], [-4.55, 1.52, 27.89], [-7.62, 5.02, 27.85], [-0.18, 1.39, 38.21], [-3.46, 2.59, 38.92], [-0.57, 3.14, 38.92], [-2.48, 5.37, 38.92], [-8.17, 2.54, 38.09], [-2.18, 3.7, 38.0], [-1.85, 1.91, 36.86], [-9.78, 3.14, 36.86], [-6.88, -4.34, 36.86], [-8.17, -5.53, 35.7], [-8.17, 2.55, 35.52], [-1.42, 0.31, 34.51], [-8.6, 4.32, 34.51], [-8.48, -3.91, 34.51], [-2.17, 3.7, 33.59], [-8.17, -5.53, 33.25], [-0.92, 4.78, 32.32], [-3.73, 4.24, 32.32], [-1.86, 2.08, 32.32], [-8.2, 2.52, 31.46], [-2.17, 3.69, 31.12], [-8.41, -3.76, 30.17], [-1.54, 0.28, 30.18], [-8.29, 4.35, 29.81], [-0.23, 1.41, 29.2], [-8.4, 2.36, 28.96], [-7.17, -4.28, 27.89], [-1.73, 1.98, 28.11], [-9.82, 3.31, 27.92], [-2.45, 3.74, 28.16], [-1.17, 6.58, 38.21], [-4.46, 7.78, 38.92], [-1.57, 8.33, 38.92], [-1.48, 0.17, 38.92], [-7.17, -2.65, 38.09], [-3.18, 8.89, 38.0], [-2.85, 7.1, 36.86], [-8.78, -2.05, 36.86], [-7.88, 0.85, 36.86], [-9.16, -0.34, 35.7], [-7.17, -2.65, 35.52], [-2.42, 5.5, 34.51], [-7.6, -0.88, 34.51], [-9.48, 1.29, 34.51], [-3.17, 8.89, 33.59], [-9.17, -0.34, 33.25], [-1.92, 9.97, 32.32], [-2.73, -0.95, 32.32], [-2.86, 7.27, 32.32], [-7.16, -2.64, 31.35], [-3.15, 8.86, 31.07], [-9.37, 1.25, 30.36], [-2.74, 5.31, 30.0], [-7.53, -0.96, 30.09], [-1.4, 6.68, 29.08], [-7.22, -2.53, 28.87], [-8.14, 0.67, 27.79], [-2.94, 6.73, 27.77], [-0.99, 4.93, 28.11], [-2.92, 8.63, 27.6]], "largest_force_eV_per_A": 0.025}, "notes_on_the_results": {"warnings": ["The joined cell has rearranged, moving an atom of O in Pr₂O₂S by 1.9 Å, and another search could end elsewhere.", "Alone, the slab of Ti₂O₃ has rearranged, moving an atom of Ti by 1.6 Å. Its bare levels are that slab's, and the work is measured against it."]}, "run_times": ["structure search with the learned potential PET-MAD and D3 (225 atoms): 329 s on 16 vCPUs (Intel Xeon).", "r²SCAN+rVV10 potentials and edges of a bulk crystal in our DFT code (5 atoms): 5 s on 16 vCPUs (AMD EPYC).", "HSE06 band edges of a bulk crystal in our DFT code (5 atoms): 16 s on 16 vCPUs (AMD EPYC).", "r²SCAN+rVV10 relaxation of a slab in our DFT code, 4 runs (105 to 225 atoms): 111 to 3,772 s each on 16 vCPUs (Intel Xeon).", "r²SCAN+rVV10 single point of a slab in our DFT code (225 atoms): 435 s on 60 vCPUs (Intel Xeon).", "r²SCAN+rVV10 single point of a slab in our DFT code, 2 runs (105 to 120 atoms): 72 to 166 s each on 16 vCPUs (Intel Xeon)."]}